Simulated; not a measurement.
{"property": "ideal tensile strength", "host": "InAs", "host_structure": "zinc-blende", "load": "tension along [1 1 1]", "hydrostatic_pressure_GPa": 4, "series": ["The ideal strength of zinc-blende InAs in tension along [1 1 1], by pressure"], "definition": "The crystal is stretched along [1 1 1], which is z, with its atoms and the other five stresses relaxed. The x axis is along [1 -1 0]. The pressure, which is negative in tension, is applied first and kept. Strains are from that state, and stresses are beyond it. The ideal strength is the first peak of the true stress against the engineering strain, along a path that keeps the cell's periodicity and the symmetry that the load leaves. It is an upper bound for a crystal with no defects, and real ones usually fail far below it.", "method": "r²SCAN, PBEsol and RPBE each relaxed the crystal and followed its own path, in VASP 6.6.1 (a patched build), in a cell of 2 atoms with 4,096 k-points and Gaussian smearing of 0.1 eV. All values are from plane waves to 600 eV and the PAW datasets In_d_GW and As_d. Stresses were corrected for the basis's Pulay stress. An optimiser of ours relaxed whatever the load's symmetry leaves free, until what was left should change the stress by about 1% or 0.02 GPa, though a point, even the peak, can be some 6% high where the crystal is about to give way. The highest point was then nudged, within that symmetry, and relaxed again more tightly. A fall of under 2% or 0.03 GPa isn't counted as a peak. The peak is the highest calculated point, so its strain can be off by half a step, and its stress can be about 2% low. HSE06 is a single point at r²SCAN's peak, on 125 k-points. Its stress is the slope of its energy along that path, with r²SCAN's change to the finer mesh added, so it only estimates its own peak. The runs had no spin, and at the highest stress a start from parallel moments found no lower state. r²SCAN's path was tested near its highest stress, and further back if it was unstable there. The test took the phonons by finite displacements (Phonopy), at the 16 wavevectors of a supercell of 32 atoms with 54 k-points, and long waves in every direction from the elastic constants under that stress. It misses instabilities at other wavevectors, and any that has healed by that strain. Wavevectors are in the conventional cell's reciprocal vectors. Gaps are those on the k-mesh. There is no spin–orbit coupling, zero-point motion or temperature.", "known_errors": "Values of this sort haven't been checked against measurements. In a sample of cases, a finer k-mesh with less smearing moved most peaks by under 1%, but several metals' by up to 7%. Where a curve pauses, the mesh can also decide whether that pause counts as the first peak, and so change the value severalfold. Single points in a second code, our DFT code, on the same structures gave most peak stresses within 2%, and all over 1 GPa within 6%. Where PBEsol's peak was estimated in the same way as HSE06's, as a test, it missed that functional's own by 1% at the median, but by over 10% in a few cases.", "peak_stress_GPa": {"r2SCAN": 15.3, "PBEsol": 15.1, "RPBE": 12.1, "HSE06": 15.3}, "agreement": "The methods span 3.2 GPa, or 22% of their mean size.", "strain_at_the_peak_percent": {"r2SCAN": 21.4, "PBEsol": 22.5, "RPBE": 20.0}, "how_the_path_ends": {"r2SCAN, PBEsol and RPBE": "The stress passes through a smooth peak."}, "earlier_instability": "In r²SCAN no tested phonon or long wave is clearly unstable at a strain of 17.5%, where the stress is 97% of its highest.", "unstrained_crystal": {"space_group": "F-43m (216)", "conventional_cell_to_which_the_indices_refer": {"r2SCAN": {"a_ang": 5.988}, "PBEsol": {"a_ang": 5.963}, "RPBE": {"a_ang": 6.098}}, "structure_r2SCAN": {"cell_ang": [[-2.117, -1.222, 3.457], [2.117, -1.222, 3.457], [0.0, 2.445, 3.457]], "atoms_ang": ["In 0.000 0.000 0.000", "As 0.000 0.000 2.593"]}}, "path_r2SCAN": {"columns": ["strain_percent", "stress_GPa", "enthalpy_meV_per_atom", "volume_change_percent", "strain_along_x_percent", "strain_along_y_percent", "the_In–As_bond_that_stretches_most_ang", "gap_eV"], "rows": ["0.0 | 0.0 | 0.0 | 0.0 | 0.0 | 0.0 | 2.593 | 0.4", "1.0 | 1.03 | 0.8 | 0.5 | -0.3 | -0.3 | 2.603 | 0.34", "2.5 | 2.56 | 5.3 | 1.1 | -0.7 | -0.7 | 2.619 | 0.23", "5.0 | 5.12 | 21.0 | 2.4 | -1.3 | -1.3 | 2.649 | 0.0", "7.5 | 7.59 | 46.9 | 3.6 | -1.8 | -1.8 | 2.685 | 0.0", "10.0 | 9.9 | 82.1 | 5.0 | -2.3 | -2.3 | 2.728 | 0.0", "12.5 | 11.9 | 125.6 | 6.5 | -2.7 | -2.7 | 2.779 | 0.0", "15.0 | 13.6 | 176.1 | 8.2 | -3.0 | -3.0 | 2.836 | 0.0", "17.5 | 14.8 | 232.0 | 9.8 | -3.3 | -3.3 | 2.896 | 0.0", "20.0 | 15.3 | 290.9 | 12.0 | -3.4 | -3.4 | 2.989 | 0.0", "21.4 | 15.3 | 324.9 | 13.2 | -3.4 | -3.4 | 3.042 | 0.0", "22.5 | 15.2 | 350.7 | 14.3 | -3.4 | -3.4 | 3.088 | 0.0", "23.8 | 15.0 | 380.1 | 15.4 | -3.4 | -3.4 | 3.139 | 0.0", "25.0 | 14.3 | 408.4 | 17.1 | -3.2 | -3.2 | 3.214 | 0.0"]}, "tests_of_stability_r2SCAN": {"columns": ["strain_percent", "lowest_phonon", "stiffness_of_the_softest_long_wave_GPa"], "rows": ["17.5 | 1.26 THz at q = (0, 0.5, -0.5) | 7.9"]}, "path_PBEsol_strain_percent_and_stress_GPa": "0.0 0.0; 1.0 0.95; 2.5 2.39; 5.0 4.81; 7.5 7.16; 10.0 9.38; 12.5 11.3; 15.0 12.9; 17.5 14.1; 20.0 14.8; 22.5 15.1; 25.0 15.0; 27.5 14.8; 30.0 14.5", "path_RPBE_strain_percent_and_stress_GPa": "0.0 0.0; 1.0 0.87; 2.5 2.18; 5.0 4.34; 7.5 6.39; 10.0 8.22; 12.5 9.82; 15.0 11.1; 17.5 11.9; 20.0 12.1; 22.5 11.8", "at_the_highest_stress_r2SCAN": {"space_group": "R3m (160)", "stresses_xx_yy_zz_yz_xz_xy_GPa_tension_positive": [0.0, 0.0, 15.3, 0.0, 0.0, 0.0], "bonds_in_the_cell_with_their_lengths_unstrained_and_here_ang": ["1 In–As: 2.59 to 3.04", "3 In–As: 2.59 to 2.63"], "structure": {"cell_ang": [[-2.044, -1.18, 4.198], [2.044, -1.18, 4.198], [0.0, 2.361, 4.198]], "atoms_ang": ["In 0.000 0.000 0.053", "As 0.000 0.000 3.095"]}}, "gaps_there_on_HSE06's_mesh_eV": {"HSE06": 0.0, "r2SCAN": 0.0}, "run_times": ["r²SCAN relaxation of the crystal, in VASP, 2 runs (2 atoms): 167 to 173 s each on 16 vCPUs (AMD EPYC, Intel Xeon).", "r²SCAN relaxations along the path, in VASP, 2 runs (2 atoms): 777 to 1,311 s each on 16 vCPUs (AMD EPYC).", "r²SCAN single point at the peak, and a trial of moments, in VASP (2 atoms): 331 s on 16 vCPUs (AMD EPYC).", "HSE06 single point at the peak, in VASP (2 atoms): 1,506 s on 32 vCPUs (AMD EPYC).", "r²SCAN single point at the peak, in VASP (2 atoms): 20 s on 16 vCPUs (AMD EPYC).", "r²SCAN phonons and stiffness of the unstrained crystal, in VASP (32 atoms): 4,674 s on 32 vCPUs (AMD EPYC).", "r²SCAN phonons and stiffness of the strained crystal, in VASP (32 atoms): 6,313 s on 32 vCPUs (AMD EPYC).", "PBEsol relaxation of the crystal, in VASP (2 atoms): 51 s on 16 vCPUs (Intel Xeon).", "PBEsol relaxations along the path, in VASP (2 atoms): 597 s on 16 vCPUs (AMD EPYC).", "RPBE relaxation of the crystal, in VASP (2 atoms): 41 s on 16 vCPUs (Intel Xeon).", "RPBE relaxations along the path, in VASP (2 atoms): 607 s on 16 vCPUs (AMD EPYC)."]}